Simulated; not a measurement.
{"series": "Competing phases: rock-salt MO with 2 Ca for M in 16 formula units, with its cations in a quasi-random order, stress-free", "what_changes": "M", "about": "These values are gathered from the members' own records, and the series may have further members that aren't given here. A pair of members is compared in the methods that have both. The methods disagree on it if two put it in opposite orders, each by more than any stated margin, and it's otherwise too close to tell if one is within that margin. Signs are counted likewise. A percentage is null where the mean size is within the margin. Agreement between methods doesn't show that they're right.", "quantities": [{"quantity": "its energy over the compounds into which it could split, in meV per formula unit", "methods_and_checks": ["DFT in VASP at 0 K, in small ordered cells, from structures that the learned potential PET-MAD proposed. Each functional has its own relaxations, but for HSE06, which is on the r²SCAN+rVV10 structures. For such cells it has no check against measurements. A doped cell is one arrangement in one shape of cell, either of which can decide the sign of a change."], "members": [{"member": "Ba", "r²SCAN+rVV10": 87.8, "PBEsol": 78.4, "LDA": 84.4, "HSE06": 83.7}, {"member": "Mg", "r²SCAN+rVV10": 109.6, "PBEsol": 89.2, "LDA": 93.1, "HSE06": 106.6}], "agreement": {"margin": 1.5, "all methods": {"on_each_member's_sign": {"agree": 2, "disagree": 0}, "on_each_pair's_order": {"agree": 1, "disagree": 0}}, "PBEsol against r²SCAN+rVV10": {"on_each_member's_sign": {"agree": 2, "disagree": 0}, "on_each_pair's_order": {"agree": 1, "disagree": 0}, "mean_difference": -14.9, "mean_absolute_difference_as_percent_of_the_mean_size": 15.1, "mean_absolute_difference_in_changes_between_members_as_percent_of_their_mean_size": 50.5}, "LDA against r²SCAN+rVV10": {"on_each_member's_sign": {"agree": 2, "disagree": 0}, "on_each_pair's_order": {"agree": 1, "disagree": 0}, "mean_difference": -9.95, "mean_absolute_difference_as_percent_of_the_mean_size": 10.1, "mean_absolute_difference_in_changes_between_members_as_percent_of_their_mean_size": 60.1}, "HSE06 against r²SCAN+rVV10": {"on_each_member's_sign": {"agree": 2, "disagree": 0}, "on_each_pair's_order": {"agree": 1, "disagree": 0}, "mean_difference": -3.55, "mean_absolute_difference_as_percent_of_the_mean_size": 3.6, "mean_absolute_difference_in_changes_between_members_as_percent_of_their_mean_size": 5.0}}}]}